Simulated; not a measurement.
{"property": "segregation of a dopant, solute or vacancy to a planar fault", "host": "CdS", "host_structure": "wurtzite", "fault": "I2 stacking fault on (0 0 0 1)", "guest": "interstitial Li, at a charge of +1", "series": ["Interstitials at the I2 stacking fault on (0 0 0 1) in wurtzite CdS"], "definition": "A segregation energy is that of the cell with the guest at a site, less that with it at the reference, 11.4 Å from the fault's middle. A negative one means that the fault binds the guest. The cell has a uniform background of opposite charge, and no free carriers. The record is for this charge alone, which needn't be the stable one. The fault is polar: in r²SCAN an electron's potential energy steps by −0.079 eV across it, as the height rises towards the cation face. So a positive guest lies 0.079 eV higher anywhere above the fault, until free carriers screen the step. Its energies are shifted to count from the crystal on the other side, with the repeated cell's own field taken out. Every method takes r²SCAN's step, so they agree more than they otherwise would.", "method": "r²SCAN, with plane waves and PAW, in a fixed periodic cell of 192 sites, in which the faults lie 27 Å apart and the guest 14.4 Å from its images. The learned potential PET-MAD, which knows no charge, relaxed 23 starts, in the empty spheres and bonds near the fault and far from it. r²SCAN relaxed every atom from 21 starts, among them the potential's lowest forms, shaken and without symmetry. The plane waves faded out smoothly about a cutoff of 390 eV, with Gaussian smearing of 0.01 eV, and energies are taken to zero width. The k-mesh was 2×2×1, shifted off Γ. The DFT code's search for lower electronic states ran on each final structure, and included magnetic ones. HSE06 and PBEsol repeated the main sites as single points on r²SCAN's structures, at 300 and 300 eV. The structures were scaled by 0.991 for PBEsol, which brings the pure host to that functional's own volume. There is no spin–orbit coupling, and no vibration or temperature. Neighbours are listed out to 3.10 Å, or to 1.22 times the nearest one's distance if that is more.", "known_errors": "No segregation energy has been checked against a measurement. Wider or longer cells moved ten guests' energies by 0.003 eV (3%) on average, and at most by 0.019. A search with about three times the starts, and harder shakes, changed one of 32 cases drawn at random by over 0.01 eV: an interstitial H, by 0.08. None of those guests had a lone pair.", "segregation_energy_on_the_lowest_site_found_in_the_fault's_own_layers_eV": {"r2SCAN": -0.19, "HSE06": -0.21, "PBEsol": -0.149}, "agreement": "The methods agree on the sign. They span 0.061, or 33% of their mean size.", "sites": [{"height_ang": 1.2, "segregation_energy_eV": {"r2SCAN": 0.351}, "r2SCAN": {"neighbours_ang": "3 S at 2.778, 3 Cd at 2.803, 1 Cd at 2.849, 3 S at 2.878", "bader_charge_e": 0.9, "gap_on_a_mesh_that_misses_the_band_edges_eV": 2.02}}, {"height_ang": -1.28, "segregation_energy_eV": {"r2SCAN": -0.19, "HSE06": -0.21, "PBEsol": -0.149}, "r2SCAN": {"neighbours_ang": "1 S at 2.451, 3 S at 2.463, 6 Cd at 3.080", "bader_charge_e": 0.88, "gap_on_a_mesh_that_misses_the_band_edges_eV": 2.05}}, {"height_ang": 2.11, "segregation_energy_eV": {"r2SCAN": -0.158}, "r2SCAN": {"neighbours_ang": "1 S at 2.453, 3 S at 2.463, 6 Cd at 3.080", "bader_charge_e": 0.88, "gap_on_a_mesh_that_misses_the_band_edges_eV": 2.03}}, {"height_ang": -2.19, "segregation_energy_eV": {"r2SCAN": 0.316}, "r2SCAN": {"neighbours_ang": "3 S at 2.770, 3 Cd at 2.803, 1 Cd at 2.848, 3 S at 2.883", "bader_charge_e": 0.9, "gap_on_a_mesh_that_misses_the_band_edges_eV": 2.04}}, {"height_ang": -4.68, "segregation_energy_eV": {"r2SCAN": 0.007}, "r2SCAN": {"neighbours_ang": "3 S at 2.460, 6 Cd at 3.088", "bader_charge_e": 0.9, "gap_on_a_mesh_that_misses_the_band_edges_eV": 2.07}}, {"height_ang": 5.49, "segregation_energy_eV": {"r2SCAN": 0.081}, "r2SCAN": {"neighbours_ang": "3 S at 2.457, 3 Cd at 3.085, 3 Cd at 3.091", "bader_charge_e": 0.9, "gap_on_a_mesh_that_misses_the_band_edges_eV": 2.03}}, {"height_ang": -11.44, "role": "the reference", "stands_at_eV": 0.0, "r2SCAN": {"neighbours_ang": "3 S at 2.459, 6 Cd at 3.089", "bader_charge_e": 0.9, "gap_on_a_mesh_that_misses_the_band_edges_eV": 2.11}}, {"height_ang": -11.71, "segregation_energy_eV": {"r2SCAN": 0.261}, "r2SCAN": {"neighbours_ang": "1 S at 2.288, 3 S at 2.507, 1 Cd at 2.516, 3 Cd at 2.930", "bader_charge_e": 0.88, "gap_on_a_mesh_that_misses_the_band_edges_eV": 2.1}}, {"height_ang": 12.25, "segregation_energy_eV": {"r2SCAN": 0.079}, "r2SCAN": {"neighbours_ang": "3 S at 2.459, 6 Cd at 3.089", "bader_charge_e": 0.9, "gap_on_a_mesh_that_misses_the_band_edges_eV": 2.08}}], "clean_fault_r2SCAN": {"energy_mJ_per_m2": 12.5, "expansion_along_the_normal_ang": 0.011, "volume_for_each_site_ang3": 25.41}, "perfect_crystal_r2SCAN": {"space_group": "P6_3mc (186)", "unstrained_cell_to_which_the_indices_refer": {"a_ang": 4.164, "b_ang": 4.164, "c_ang": 6.765, "alpha": 90.0, "beta": 90.0, "gamma": 120.0}, "bulk_modulus_at_fixed_shape_and_sites_GPa": 60, "unstrained_gap_eV": 1.64}, "structures_r2SCAN": {"about": "The atoms are those nearest the guest, in Å from it, with z along the fault's normal.", "cell_ang": [[12.492, -7.212, 0.0], [0.0, 14.424, 0.0], [-2.082, -1.202, 27.071]], "at_a_height_of_-1.28_ang": ["Li 0.000 0.000 0.000", "S 0.000 0.000 -2.451", "S 2.011 1.161 0.819", "S 0.000 -2.322 0.819", "S -2.011 1.161 0.819", "Cd -2.182 -1.260 1.768", "Cd 2.181 -1.259 1.769", "Cd 0.000 2.519 1.769", "Cd 2.174 1.256 -1.787", "Cd 0.000 -2.511 -1.787", "Cd -2.175 1.255 -1.787"], "at_the_reference": ["Li 0.000 0.000 0.000", "S 2.005 1.157 0.828", "S -2.005 1.157 0.828", "S 0.000 -2.315 0.827", "Cd 0.000 2.520 1.783", "Cd 2.182 -1.260 1.783", "Cd -2.183 -1.261 1.783", "Cd 2.190 1.264 -1.776", "Cd -2.191 1.264 -1.776", "Cd -0.001 -2.530 -1.776", "S 2.052 -1.185 -2.486", "S 0.000 2.370 -2.486", "S -2.053 -1.185 -2.486"]}, "run_times": ["r²SCAN relaxation of the perfect crystal, in the DFT code (4 atoms): 13 s on 8 vCPUs (AMD EPYC).", "r²SCAN relaxation of a fault, with single points of it and of the perfect crystal, in the DFT code, 2 runs (16 to 28 atoms): 48 to 84 s each on 16 vCPUs (AMD EPYC).", "a search of a guest's sites and forms on the learned potential PET-MAD (192 atoms): 203 s on 16 vCPUs (AMD EPYC).", "r²SCAN runs of the wide cell without a guest, in the DFT code, 2 runs (192 atoms): 67 to 212 s each on 16 vCPUs (Intel Xeon).", "r²SCAN relaxation and single point of a guest at one site, in the DFT code, 21 runs (193 atoms): 363 to 1,596 s each on 16 vCPUs (AMD EPYC, Intel Xeon).", "HSE06 single points on r²SCAN's structures, in the DFT code (193 atoms): 1,471 s on 32 vCPUs (Intel Xeon).", "PBEsol search for the perfect crystal's volume, in the DFT code (4 atoms): 5 s on 8 vCPUs (AMD EPYC).", "PBEsol single points on r²SCAN's structures, in the DFT code, 2 runs (193 atoms): 246 to 294 s each on 16 vCPUs (AMD EPYC)."]}